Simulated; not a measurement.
{"step": "Si3H8* + F* → SiH3SiH2SiH2* + HF*", "face": "CsCl-type RuSi(110)", "method": "r²SCAN+rVV10 single points in two plane-wave PAW programs, our DFT code and VASP 6.6.1 (at 600 eV, mostly on its GW or hard potentials, with real-space projectors and from a rough start in RPBE), on a saddle and the minima on its two sides, as rev-vdW-DF2 made them from a learned potential's path. They share the slab of 64 atoms, the k-mesh and the smearing. Both values are without spin, so that they can be compared. rev-vdW-DF2 found no moment at the saddle, though r²SCAN may have a lower, magnetic state. The minima needn't be the lowest states of the reactants and products, and a star marks what is adsorbed. This tests the programs, and says nothing of the functional's own error.", "bonded": {"before": "Si to 2 Ru (×2); H to 1 Ru (×2); Si to 2 Ru and 1 Si; F to 1 Si", "top": "Si to 2 Ru (×2); H to 1 Ru; Si to 2 Ru and 1 Si; F to 1 Si", "after": "Si to 2 Ru (×2); H to 1 Ru; Si to 2 Ru and 1 Si"}, "top_above_the_minimum_before_it_eV": {"our DFT code": 1.655, "VASP": 1.65, "difference": "0.005 eV, 0.3% of their mean size"}, "top_above_the_minimum_after_it_eV": {"our DFT code": 0.401, "VASP": 0.404, "difference": "0.003 eV, 0.7% of their mean size"}, "run_times": ["r²SCAN+rVV10 single point on a slab in our DFT code, with a search for lower electronic states, 3 runs (76 atoms): 193 to 215 s each on 16 vCPUs (Intel Xeon)."]}